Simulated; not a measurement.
{"material": "Fd-3m TiW(110) [bcc (110)] on Cmc2₁ HfGeTe₄(010)", "family": "metals on semiconductors and insulators", "design": {"substrate": "HfGeTe4", "film": "TiW", "fit": 1}, "method": "One abrupt interface between two stoichiometric slabs in vacuum, at 0 K, with the film strained to the substrate. Indices are on the axes of each space group's standard setting. Each crystal was relaxed beforehand in r²SCAN+rVV10 in VASP. The learned potential PET-MAD ranked its faces and endings, and with D3 chose the arrangement, and but for magnetic metals and some other magnets set the film's thinning and inner displacements and each slab's far face, which DFT holds as they are. r²SCAN+rVV10 in our DFT code (PAW, 480 eV, dipole correction) relaxed up to 6 Å on each side of the interface, and the same atoms of each slab alone, for up to three pairs of endings. The values are those of the pair with the highest work of separation less the cost of its two cuts, which is the potential's less what the bare slabs gain in DFT. Band edges are those of the unstrained bulk crystals in HSE06, plus any spin–orbit shift from r²SCAN in VASP, lined up by the atoms' potentials in each slab's middle, and followed to the interface along any field there.", "check_against_measurements": {"summary": "The barriers were compared with published measurements on 249 pairs, whatever face was measured and with a pair's two barriers related by its measured gap, and were 0.45 eV off for electrons and 0.53 for holes (root mean square), with the largest misses on wide gaps. Their differences between two substrates under one metal beat predicting none, though for electrons only narrowly without the gaps of over 5 eV, but those between two metals on one substrate didn't: they were 0.44 eV off against 0.38, though 70% of those measured at 0.2 eV or more had the right sign. The works were compared with those of 62 pairs, mostly from liquid drops on ceramics or glass and then raised by 28% (the median by which the solid metals' calculated surface energies exceed their liquids' measured surface tensions), and were 0.76 J/m² too high on average, most of all on nitrides, SiC and diamond, and their differences were worse than predicting none (1.04 against 0.54 J/m²). The dipole is unchecked. Where two metals' barriers were calculated to differ by 0.65 eV or more, the measured difference was typically a third of that, so a ranking of metals is the calculation's, and may not hold in real contacts. The 25 electron barriers that were calculated at 0.6 eV or less, with 1.5 eV or more for holes, were 0.5 eV too low on average. About a fifth of the library was added after this comparison: most of its magnets, ordered alloys and semimetals, every crystal of over 24 atoms, and those with Pr, Nd or a noble gas. Eleven electron barriers with those metals, seven of them Cr's, were then 0.77 eV off, or 0.43 without Cr on BN, which was 2.2 eV too low. Three more were stopped unfinished.", "properties": {"electron barrier": {"bar": "missed, with an error in a change of substrate of 0.63 eV, against a bar of 0.40 and 1.31 for predicting no change", "least_change_taken_as_resolved": "0.65 eV"}, "hole barrier": {"bar": "missed, with an error in a change of substrate of 0.80 eV, against a bar of 0.40 and 1.71 for predicting no change", "least_change_taken_as_resolved": "0.8 eV"}}, "failed": {"a barrier's change between two metals on one substrate": "an error of 0.44 eV, against a bar of 0.40 and 0.38 for predicting no change", "work of separation": "an error in a change of 1.04 J/m², against a bar of 0.45 and 0.54 for predicting no change"}}, "known_limit": "Against measurements of liquid metals on crystals with a gap, this method's works of separation did worse than predicting no change. They are those of ideal, clean faces, and can be many times the measured ones, above all on diamond, SiC and nitrides. Our DFT code often warns that a k-mesh, which is shifted off Γ, lacks the crystal's symmetry. For 107 bulk crystals with that warning, the HSE06 gaps were within 0.1 eV of VASP's. Its effect on the slabs is untested.", "warnings": ["Spin–orbit coupling may close or invert HfGeTe₄'s gap, which these edges don't allow for, so they may be out by a few tenths of an eV.", "TiW is a small ordered cell, which stands for a crystal whose mixed atoms are usually disordered.", "Nothing tests how far the two crystals would react in time, or whether this interface could be grown. Other faces, endings or oxygen contents can give very different values."], "caution": "Some of these results are doubtful; see the notes after them.", "substrate": {"formula": "HfGeTe4", "space_group": "Cmc2_1", "lattice_lengths_A": [3.98, 16.195, 11.036], "face": "(010)", "cells_in_the_ending": 1, "outer_planes_before_relaxing": "Te, Te at 1.3 Å, Te at 1.6 Å, Hf at 2.2 Å", "on_the_relaxed_bare_face": "each element's outermost atom lies at a depth of 0.0 Å for Te, 2.1 Å for Hf and 3.3 Å for Ge", "hse06_gap_eV": 0.65, "r2scan_rvv10_gap_without_spin_orbit_coupling_eV": 0.48, "spin_orbit_coupling_included": true, "bare_ionisation_energy_eV": 4.66, "bare_electron_affinity_eV": 4.01}, "film": {"formula": "TiW", "space_group": "Fd-3m", "lattice_lengths_A": [6.341, 6.341, 6.341], "face": "(110)", "cells_in_the_ending": 1, "outer_planes_before_relaxing": "Ti₂W₂, Ti₂W₂ at 2.2 Å", "on_the_relaxed_bare_face": "each element's outermost atom lies at a depth of 0.0 Å for Ti and 0.2 Å for W", "note": "The lattice lengths are the unstrained crystal's, and the bare levels the strained film's.", "bare_work_function_eV": 4.61}, "fit": "3 cells of TiW(110) on 2 of HfGeTe₄(010), with [1-1-2] along [100], in 87.8 Å² and 144 atoms; the film is strained by +2.5% and +0.5% in the plane and −1.7% along its normal", "values": {"electron_barrier_eV": 0.3, "hole_barrier_eV": 0.35, "work_of_separation_J_per_m2": 2.1, "shortest_distance_across_A": 2.62, "interface_dipole_eV": 0.29}, "standard_errors": {}, "definitions": {"electron_barrier_eV": "The substrate's conduction edge less the Fermi level.", "hole_barrier_eV": "The Fermi level less the substrate's valence edge.", "work_of_separation_J_per_m2": "The energy to part the interface into two relaxed slabs, with the film still strained.", "shortest_distance_across_A": "The shortest distance between an atom of the substrate and one of the film.", "interface_dipole_eV": "How far joining raises the film's levels against the substrate's, from where a common vacuum level puts them."}, "search": ["the learned potential PET-MAD, with D3's dispersion, relaxed 32 placings, and has a work of separation of 2.24 J/m² for this one", "HfGeTe₄ ends, before relaxing and in one cell of its face, in Te, Te at 1.3 Å, Te at 1.6 Å, Hf at 2.2 Å", "TiW ends, before relaxing and in one cell of its face, in Ti₂W₂, Ti₂W₂ at 2.2 Å", "TiW's indices are on its ordered cell's axes, and its (110) is the (110) face of its parent bcc"], "other_endings": [], "bonding": "shortest distance across 2.62 Å (W–Te, the film's atom first); contacts within 1.17 times their covalent radii and 0.7 Å of both atoms' shortest: W–Te 8.0 per nm² at 2.62–2.94 Å, Ti–Te 13.7 per nm² at 2.68–3.23 Å, Ti–Hf 2.3 per nm² at 3.41–3.56 Å", "structure": {"cell_A": [[7.961, 0.0, 0.0], [0.0, 11.036, 0.0], [0.0, 0.0, 50.4]], "symbols": "Te Te Te Hf Te Ge Ge Te Hf Te Te Te Te Te Te Hf Te Ge Ge Te Hf Te Te Te Te Te Te Hf Te Ge Ge Te Hf Te Te Te Te Te Te Hf Te Ge Ge Te Hf Te Te Te Te Te Te Hf Te Ge Ge Te Hf Te Te Te Te Te Te Hf Te Ge Ge Te Hf Te Te Te Ti Ti W W Ti Ti W W Ti Ti W W Ti Ti W W Ti Ti W W Ti Ti W W Ti Ti W W Ti Ti W W Ti Ti W W Ti Ti W W Ti Ti W W Ti Ti W W Ti Ti W W Ti Ti W W Ti Ti W W Ti Ti W W Ti Ti W W Ti Ti W W", "substrate_atoms": 72, "positions_from_the_learned_potential_A": [[3.98, 10.69, 7.2], [3.98, 2.1, 8.45], [1.98, 8.02, 8.79], [1.99, 0.03, 9.33], [1.99, 4.68, 10.45], [3.98, 7.64, 10.55], [1.99, 2.11, 11.23], [3.98, 10.21, 11.34], [0.0, 5.53, 12.46], [0.0, 2.52, 12.98], [1.99, 7.59, 13.29], [1.99, 5.19, 14.62], [1.99, 10.71, 15.24], [1.99, 2.07, 16.57], [3.98, 8.04, 16.88], [3.98, 0.01, 17.4], [0.0, 4.68, 18.55], [1.99, 7.61, 18.63], [3.98, 2.09, 19.33], [1.99, 10.2, 19.4], [1.99, 5.53, 20.55], [1.99, 2.52, 21.08], [0.0, 7.59, 21.38], [3.98, 5.19, 22.72], [3.98, 10.71, 23.34], [3.98, 2.07, 24.67], [1.99, 8.04, 24.98], [1.94, 0.0, 25.46], [2.06, 4.81, 26.67], [3.99, 7.59, 26.71], [2.74, 2.25, 27.31], [3.91, 10.18, 27.38], [0.1, 5.58, 28.87], [0.69, 0.84, 30.2], [2.24, 7.45, 29.78], [2.41, 3.69, 29.86], [0.0, 10.69, 7.2], [0.0, 2.1, 8.45], [5.96, 8.02, 8.79], [5.97, 0.03, 9.33], [5.97, 4.68, 10.45], [7.96, 7.64, 10.55], [5.97, 2.11, 11.23], [7.96, 10.21, 11.34], [3.98, 5.53, 12.46], [3.98, 2.52, 12.98], [5.97, 7.59, 13.29], [5.97, 5.19, 14.62], [5.97, 10.71, 15.24], [5.97, 2.07, 16.57], [7.96, 8.04, 16.88], [7.96, 0.01, 17.4], [3.98, 4.68, 18.55], [5.97, 7.61, 18.63], [7.96, 2.09, 19.33], [5.97, 10.2, 19.4], [5.97, 5.53, 20.55], [5.97, 2.52, 21.08], [3.98, 7.59, 21.38], [7.96, 5.19, 22.72], [7.96, 10.71, 23.34], [7.96, 2.07, 24.67], [5.97, 8.04, 24.98], [5.99, 11.03, 25.46], [6.14, 4.75, 26.62], [0.01, 7.63, 26.79], [5.31, 2.22, 27.3], [7.93, 10.21, 27.43], [4.19, 5.54, 28.64], [5.29, 0.14, 30.17], [6.01, 7.59, 29.66], [6.14, 3.62, 29.88], [5.67, 2.79, 43.2], [5.63, 5.58, 43.19], [3.0, 7.4, 43.03], [2.98, 4.65, 43.03], [4.32, 6.49, 40.96], [1.67, 5.56, 40.96], [4.32, 3.72, 41.0], [6.97, 4.65, 41.0], [5.65, 2.81, 38.77], [5.65, 5.57, 38.77], [2.99, 7.41, 38.77], [3.0, 4.65, 38.77], [4.33, 6.48, 36.52], [1.68, 5.56, 36.55], [4.31, 3.74, 36.55], [6.98, 4.65, 36.56], [5.64, 2.83, 34.34], [5.62, 5.59, 34.31], [3.02, 7.38, 34.3], [2.99, 4.67, 34.27], [4.33, 6.51, 31.91], [1.62, 5.55, 31.94], [4.27, 3.78, 32.1], [7.02, 4.71, 32.29], [0.36, 6.47, 43.2], [0.32, 9.26, 43.19], [5.66, 0.05, 43.03], [5.63, 8.33, 43.03], [6.97, 10.17, 40.96], [4.32, 9.24, 40.96], [6.98, 7.4, 41.0], [1.66, 8.33, 41.0], [0.34, 6.49, 38.77], [0.34, 9.24, 38.77], [5.65, 0.05, 38.77], [5.65, 8.32, 38.77], [6.97, 10.17, 36.57], [4.35, 9.22, 36.57], [6.97, 7.41, 36.56], [1.68, 8.31, 36.58], [0.39, 6.48, 34.36], [0.31, 9.25, 34.42], [5.66, 0.04, 34.35], [5.65, 8.32, 34.28], [7.05, 10.12, 32.08], [4.28, 9.31, 32.05], [7.03, 7.36, 32.21], [1.66, 8.34, 32.3], [3.01, 10.15, 43.2], [2.97, 1.91, 43.19], [0.35, 3.72, 43.03], [0.33, 0.97, 43.03], [1.66, 2.81, 40.96], [6.98, 1.89, 40.96], [1.67, 0.05, 41.0], [4.32, 0.97, 41.0], [3.0, 10.16, 38.77], [3.0, 1.89, 38.77], [0.34, 3.73, 38.77], [0.34, 0.97, 38.77], [1.65, 2.82, 36.58], [6.96, 1.9, 36.57], [1.65, 0.05, 36.61], [4.34, 0.96, 36.6], [3.04, 10.11, 34.48], [2.97, 1.92, 34.48], [0.33, 3.73, 34.35], [0.31, 0.97, 34.39], [1.66, 2.71, 32.24], [6.9, 1.9, 32.06], [1.75, 11.0, 32.41], [4.22, 1.03, 32.4]], "relaxed_positions_A": [[3.98, 10.69, 7.2], [3.98, 2.1, 8.45], [1.98, 8.02, 8.79], [1.99, 0.03, 9.33], [1.99, 4.68, 10.45], [3.98, 7.64, 10.55], [1.99, 2.11, 11.23], [3.98, 10.21, 11.34], [0.0, 5.53, 12.46], [0.0, 2.52, 12.98], [1.99, 7.59, 13.29], [1.99, 5.19, 14.62], [1.99, 10.71, 15.24], [1.99, 2.07, 16.57], [3.98, 8.04, 16.88], [3.98, 0.01, 17.4], [0.0, 4.68, 18.55], [1.99, 7.61, 18.63], [3.98, 2.09, 19.33], [1.99, 10.2, 19.4], [1.99, 5.53, 20.55], [1.99, 2.52, 21.08], [0.0, 7.59, 21.38], [3.98, 5.19, 22.72], [3.98, 10.71, 23.34], [3.98, 2.07, 24.67], [1.99, 8.04, 24.98], [1.95, 0.01, 25.47], [2.08, 4.81, 26.68], [4.0, 7.6, 26.73], [2.7, 2.26, 27.36], [3.91, 10.2, 27.39], [0.09, 5.55, 28.8], [0.7, 0.87, 30.28], [2.18, 7.45, 29.79], [2.37, 3.7, 29.88], [0.0, 10.69, 7.2], [0.0, 2.1, 8.45], [5.96, 8.02, 8.79], [5.97, 0.03, 9.33], [5.97, 4.68, 10.45], [7.96, 7.64, 10.55], [5.97, 2.11, 11.23], [7.96, 10.21, 11.34], [3.98, 5.53, 12.46], [3.98, 2.52, 12.98], [5.97, 7.59, 13.29], [5.97, 5.19, 14.62], [5.97, 10.71, 15.24], [5.97, 2.07, 16.57], [7.96, 8.04, 16.88], [7.96, 0.01, 17.4], [3.98, 4.68, 18.55], [5.97, 7.61, 18.63], [7.96, 2.09, 19.33], [5.97, 10.2, 19.4], [5.97, 5.53, 20.55], [5.97, 2.52, 21.08], [3.98, 7.59, 21.38], [7.96, 5.19, 22.72], [7.96, 10.71, 23.34], [7.96, 2.07, 24.67], [5.97, 8.04, 24.98], [5.98, 11.04, 25.48], [6.1, 4.75, 26.63], [0.01, 7.63, 26.77], [5.31, 2.24, 27.33], [7.93, 10.21, 27.43], [4.18, 5.53, 28.72], [5.34, 0.13, 30.26], [6.04, 7.55, 29.71], [6.15, 3.63, 29.9], [5.68, 2.79, 43.23], [5.64, 5.58, 43.23], [3.02, 7.4, 43.06], [3.0, 4.65, 43.06], [4.33, 6.48, 40.99], [1.69, 5.56, 40.99], [4.34, 3.72, 41.03], [6.99, 4.65, 41.03], [5.67, 2.8, 38.8], [5.67, 5.56, 38.8], [3.01, 7.4, 38.8], [3.01, 4.64, 38.8], [4.34, 6.48, 36.56], [1.71, 5.55, 36.59], [4.33, 3.74, 36.59], [6.99, 4.66, 36.59], [5.63, 2.83, 34.34], [5.65, 5.59, 34.33], [3.05, 7.38, 34.36], [3.0, 4.67, 34.31], [4.37, 6.51, 31.98], [1.66, 5.57, 31.99], [4.26, 3.79, 32.13], [7.02, 4.72, 32.34], [0.38, 6.47, 43.23], [0.34, 9.26, 43.23], [5.67, 0.04, 43.06], [5.65, 8.33, 43.06], [6.99, 10.16, 40.99], [4.34, 9.24, 40.99], [6.99, 7.4, 41.03], [1.68, 8.33, 41.03], [0.36, 6.48, 38.8], [0.36, 9.24, 38.8], [5.66, 0.04, 38.8], [5.67, 8.32, 38.8], [6.97, 10.16, 36.61], [4.38, 9.21, 36.62], [6.99, 7.39, 36.6], [1.7, 8.3, 36.62], [0.43, 6.48, 34.4], [0.33, 9.23, 34.47], [5.66, 0.03, 34.41], [5.67, 8.31, 34.34], [7.07, 10.1, 32.16], [4.27, 9.31, 32.1], [7.06, 7.36, 32.26], [1.69, 8.34, 32.36], [3.03, 10.15, 43.23], [2.99, 1.9, 43.23], [0.37, 3.72, 43.06], [0.34, 0.97, 43.06], [1.68, 2.81, 40.99], [6.99, 1.88, 40.99], [1.69, 0.04, 41.03], [4.34, 0.97, 41.03], [3.01, 10.16, 38.8], [3.01, 1.88, 38.8], [0.36, 3.72, 38.8], [0.36, 0.96, 38.8], [1.65, 2.83, 36.61], [6.97, 1.92, 36.6], [1.66, 0.04, 36.65], [4.35, 0.97, 36.63], [3.06, 10.11, 34.53], [2.98, 1.93, 34.52], [0.34, 3.74, 34.38], [0.31, 0.96, 34.44], [1.7, 2.7, 32.27], [6.89, 1.91, 32.14], [1.76, 10.97, 32.49], [4.19, 1.02, 32.46]], "largest_force_eV_per_A": 0.021}, "notes_on_the_results": {"warnings": ["The joined cell has rearranged, moving an atom of Te in HfGeTe₄ by 3.0 Å, and another search could end elsewhere.", "The crystals have begun to react or mix, and the values include that. These atoms have lost at least half of their shortest bonds to their own crystal, and are bonded to the other: 2 Te of HfGeTe₄ (from Ge to W)."]}, "run_times": ["structure search with the learned potential PET-MAD and D3 (144 atoms): 260 s on 16 vCPUs (AMD EPYC).", "r²SCAN+rVV10 potentials and edges of a bulk crystal in our DFT code (12 atoms): 13 s on 16 vCPUs (Intel Xeon).", "HSE06 band edges of a bulk crystal in our DFT code (12 atoms): 47 s on 16 vCPUs (Intel Xeon).", "r²SCAN+rVV10 relaxation of a slab in our DFT code, 3 runs (72 to 144 atoms): 133 to 556 s each on 16 vCPUs (Intel Xeon).", "r²SCAN+rVV10 single point of a slab in our DFT code (144 atoms): 594 s on 60 vCPUs (AMD EPYC).", "r²SCAN+rVV10 single point of a slab in our DFT code, 2 runs (72 atoms): 147 to 193 s each on 16 vCPUs (Intel Xeon)."]}